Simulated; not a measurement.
{"material": "Fm-3m NdS(100) on R-3c NaNO₃(10-14)", "family": "metals on semiconductors and insulators", "design": {"substrate": "NaNO3", "film": "NdS", "fit": 1}, "method": "One abrupt interface between two stoichiometric slabs in vacuum, at 0 K, with the film strained to the substrate. Indices are on the axes of each space group's standard setting. Each crystal was relaxed beforehand in r²SCAN+rVV10 in VASP. The learned potential PET-MAD ranked its faces and endings, and with D3 chose the arrangement, and but for magnetic metals and some other magnets set the film's thinning and inner displacements and each slab's far face, which DFT holds as they are. r²SCAN+rVV10 in our DFT code (PAW, 480 eV, dipole correction) relaxed up to 6 Å on each side of the interface, and the same atoms of each slab alone, for up to three pairs of endings. The values are those of the pair with the highest work of separation less the cost of its two cuts, which is the potential's less what the bare slabs gain in DFT. Band edges are those of the unstrained bulk crystals in HSE06, plus any spin–orbit shift from r²SCAN in VASP, lined up by the atoms' potentials in each slab's middle, and followed to the interface along any field there.", "check_against_measurements": {"summary": "The barriers were compared with published measurements on 249 pairs, whatever face was measured and with a pair's two barriers related by its measured gap, and were 0.45 eV off for electrons and 0.53 for holes (root mean square), with the largest misses on wide gaps. Their differences between two substrates under one metal beat predicting none, though for electrons only narrowly without the gaps of over 5 eV, but those between two metals on one substrate didn't: they were 0.44 eV off against 0.38, though 70% of those measured at 0.2 eV or more had the right sign. The works were compared with those of 62 pairs, mostly from liquid drops on ceramics or glass and then raised by 28% (the median by which the solid metals' calculated surface energies exceed their liquids' measured surface tensions), and were 0.76 J/m² too high on average, most of all on nitrides, SiC and diamond, and their differences were worse than predicting none (1.04 against 0.54 J/m²). The dipole is unchecked. Where two metals' barriers were calculated to differ by 0.65 eV or more, the measured difference was typically a third of that, so a ranking of metals is the calculation's, and may not hold in real contacts. The 25 electron barriers that were calculated at 0.6 eV or less, with 1.5 eV or more for holes, were 0.5 eV too low on average. About a fifth of the library was added after this comparison: most of its magnets, ordered alloys and semimetals, every crystal of over 24 atoms, and those with Pr, Nd or a noble gas. Eleven electron barriers with those metals, seven of them Cr's, were then 0.77 eV off, or 0.43 without Cr on BN, which was 2.2 eV too low. Three more were stopped unfinished.", "properties": {"electron barrier": {"bar": "missed, with an error in a change of substrate of 0.63 eV, against a bar of 0.40 and 1.31 for predicting no change", "least_change_taken_as_resolved": "0.65 eV"}, "hole barrier": {"bar": "missed, with an error in a change of substrate of 0.80 eV, against a bar of 0.40 and 1.71 for predicting no change", "least_change_taken_as_resolved": "0.8 eV"}}, "failed": {"a barrier's change between two metals on one substrate": "an error of 0.44 eV, against a bar of 0.40 and 0.38 for predicting no change", "work of separation": "an error in a change of 1.04 J/m², against a bar of 0.45 and 0.54 for predicting no change"}}, "warnings": ["The 4f electrons of Nd are held in the core, as for a trivalent atom, by pslibrary's PAW files with an added f projector that was set by agreement with VASP.", "Nothing tests how far the two crystals would react in time, or whether this interface could be grown. Other faces, endings or oxygen contents can give very different values."], "caution": "Some of these results are doubtful; see the notes after them.", "substrate": {"formula": "NaNO3", "space_group": "R-3c", "lattice_lengths_A": [5.034, 5.034, 15.959], "face": "(10-14)", "cells_in_the_ending": 1, "outer_planes_before_relaxing": "O₂, Na₂N₂O₂ at 0.7 Å, O₂ at 1.5 Å, O₂ at 2.9 Å", "on_the_relaxed_bare_face": "each element's outermost atom lies at a depth of 0.0 Å for O, 0.7 Å for N and 0.8 Å for Na", "hse06_gap_eV": 5.13, "r2scan_rvv10_gap_without_spin_orbit_coupling_eV": 3.61, "spin_orbit_coupling_included": false, "bare_ionisation_energy_eV": 7.99, "bare_electron_affinity_eV": 2.86}, "film": {"formula": "NdS", "space_group": "Fm-3m", "lattice_lengths_A": [5.735, 5.735, 5.735], "face": "(100)", "cells_in_the_ending": 1, "outer_planes_before_relaxing": "NdS, NdS at 2.9 Å", "on_the_relaxed_bare_face": "each element's outermost atom lies at a depth of 0.0 Å for S and 0.3 Å for Nd", "note": "The lattice lengths are the unstrained crystal's, and the bare levels the strained film's.", "bare_work_function_eV": 2.38}, "fit": "7 cells of NdS(100) on 3 of NaNO₃(10-14), with [01-3] along [3-2-1-1], in 119.0 Å² and 280 atoms; the film is strained by +4.7% and −1.2% in the plane and −0.3% along its normal", "values": {"electron_barrier_eV": 0.52, "hole_barrier_eV": 4.61, "work_of_separation_J_per_m2": 1.65, "shortest_distance_across_A": 2.03, "interface_dipole_eV": -1.0}, "standard_errors": {"electron_barrier_eV": 0.2, "hole_barrier_eV": 0.2, "interface_dipole_eV": 0.2}, "definitions": {"electron_barrier_eV": "The substrate's conduction edge less the Fermi level.", "hole_barrier_eV": "The Fermi level less the substrate's valence edge.", "work_of_separation_J_per_m2": "The energy to part the interface into two relaxed slabs, with the film still strained.", "shortest_distance_across_A": "The shortest distance between an atom of the substrate and one of the film.", "interface_dipole_eV": "How far joining raises the film's levels against the substrate's, from where a common vacuum level puts them.", "standard_errors": "Rough allowances for tied endings, a field in a slab, charge in r²SCAN's bands or a semimetal's gap on the k-mesh. They aren't statistical, and leave out the method's own error."}, "search": ["the learned potential PET-MAD, with D3's dispersion, relaxed 32 placings, and has a work of separation of 0.83 J/m² for this one", "NaNO₃ ends, before relaxing and in one cell of its face, in O₂, Na₂N₂O₂ at 0.7 Å, O₂ at 1.5 Å, O₂ at 2.9 Å", "NdS ends, before relaxing and in one cell of its face, in NdS, NdS at 2.9 Å", "the potential has no spin, and was given La in place of Nd"], "other_endings": [], "bonding": "shortest distance across 2.03 Å (Nd–O, the film's atom first); contacts within 1.17 times their covalent radii and 0.7 Å of both atoms' shortest: Nd–O 12.6 per nm² at 2.03–2.77 Å, Nd–N 0.8 per nm² at 2.44 Å", "structure": {"cell_A": [[5.034, 7.88, 0.0], [-10.069, 7.88, 0.0], [0.0, 0.0, 48.0]], "symbols": "O O Na Na N N O O O O O O Na Na N N O O O O O O Na Na N N O O O O O O Na Na N N O O O O O O Na Na N N O O O O O O Na Na N N O O O O O O Na Na N N O O O O O O Na Na N N O O O O O O Na Na N N O O O O O O Na Na N N O O O O O O Na Na N N O O O O O O Na Na N N O O O O O O Na Na N N O O O O O O Na Na N N O O O O O O Na Na N N O O O O O O Na Na N N O O O O O O Na Na N N O O O O O O Na Na N N O O O O O O Na Na N N O O O O O O Na Na N N O O O O O O Na Na N N O O O O Nd S Nd S Nd S Nd S Nd S Nd S Nd S Nd S Nd S Nd S Nd S Nd S Nd S Nd S Nd S Nd S Nd S Nd S Nd S Nd S Nd S Nd S Nd S Nd S Nd S Nd S Nd S Nd S Nd S Nd S Nd S Nd S Nd S Nd S Nd S", "substrate_atoms": 210, "positions_from_the_learned_potential_A": [[-3.19, 13.51, 7.08], [-1.87, 9.56, 7.09], [-0.02, 8.35, 7.89], [-5.03, 4.42, 7.89], [-2.53, 10.34, 7.79], [-7.56, 6.4, 7.79], [-3.78, 10.32, 7.75], [-6.3, 6.38, 7.75], [-1.95, 11.16, 8.55], [-8.13, 7.22, 8.56], [-0.65, 8.79, 10.1], [-4.39, 12.72, 10.1], [-2.51, 11.52, 10.82], [-7.56, 7.58, 10.82], [-5.03, 5.63, 10.83], [-0.01, 9.57, 10.83], [-6.28, 5.62, 10.81], [-3.79, 9.56, 10.81], [-4.43, 14.3, 11.58], [-0.61, 10.37, 11.58], [-3.15, 11.94, 13.07], [-1.89, 8.0, 13.07], [-5.03, 6.83, 13.81], [-0.0, 10.77, 13.81], [-2.52, 8.8, 13.81], [-2.52, 12.74, 13.81], [-3.78, 8.8, 13.81], [-1.26, 12.74, 13.81], [-1.89, 9.61, 14.55], [-3.15, 13.55, 14.55], [-5.66, 7.28, 16.02], [-4.41, 11.22, 16.02], [-2.52, 10.05, 16.75], [-7.55, 6.11, 16.75], [-5.03, 4.14, 16.75], [-0.0, 8.08, 16.75], [-1.26, 12.02, 16.75], [-3.78, 8.08, 16.75], [-4.41, 12.82, 17.49], [-0.63, 8.88, 17.49], [-3.15, 10.49, 18.96], [-6.92, 6.55, 18.96], [-5.03, 5.39, 19.7], [-0.0, 9.33, 19.7], [-7.55, 7.36, 19.7], [-2.52, 11.3, 19.7], [-8.81, 7.36, 19.7], [-1.26, 11.3, 19.7], [-1.89, 8.16, 20.43], [-3.15, 12.1, 20.43], [-5.47, 5.79, 22.05], [-4.57, 9.73, 22.07], [-2.53, 8.72, 22.57], [-2.57, 12.74, 22.53], [-0.01, 10.58, 22.8], [-5.15, 6.63, 22.91], [-1.24, 10.74, 22.95], [-3.85, 14.7, 23.15], [-4.14, 11.3, 23.5], [-6.02, 7.34, 23.46], [-3.21, 9.02, 25.0], [-2.04, 13.11, 25.4], [-5.09, 11.79, 25.51], [-5.06, 7.79, 25.48], [-7.68, 6.12, 26.03], [-2.63, 9.81, 25.78], [-3.89, 13.92, 26.21], [-1.39, 9.87, 25.83], [-7.04, 7.1, 26.5], [-3.34, 10.53, 26.56], [1.85, 5.63, 7.08], [-6.9, 9.56, 7.09], [-5.05, 8.35, 7.89], [-5.03, 12.3, 7.89], [-7.56, 10.34, 7.79], [2.51, 6.4, 7.79], [1.25, 2.44, 7.75], [3.76, 6.38, 7.75], [-6.99, 11.16, 8.55], [1.94, 7.22, 8.56], [-5.69, 8.79, 10.1], [0.64, 4.84, 10.1], [-7.55, 11.52, 10.82], [2.51, 7.58, 10.82], [-5.03, 13.51, 10.83], [-5.04, 9.57, 10.83], [-6.28, 13.5, 10.81], [-8.83, 9.56, 10.81], [0.61, 6.42, 11.58], [-5.65, 10.37, 11.58], [1.89, 4.06, 13.07], [-6.92, 8.0, 13.07], [-5.03, 14.71, 13.81], [-5.03, 10.77, 13.81], [-7.55, 8.8, 13.81], [2.52, 4.86, 13.81], [-8.81, 8.8, 13.81], [-6.29, 12.74, 13.81], [-6.92, 9.61, 14.55], [1.89, 5.67, 14.55], [4.41, 7.28, 16.02], [0.63, 3.34, 16.02], [-7.55, 10.05, 16.75], [2.52, 6.11, 16.75], [-5.03, 12.02, 16.75], [-5.03, 8.08, 16.75], [-6.29, 12.02, 16.75], [-8.81, 8.08, 16.75], [0.63, 4.94, 17.49], [-5.66, 8.88, 17.49], [-8.18, 10.49, 18.96], [3.15, 6.55, 18.96], [-5.03, 13.27, 19.7], [-5.03, 9.33, 19.7], [2.52, 7.36, 19.7], [-7.55, 11.3, 19.7], [1.26, 7.36, 19.7], [-6.29, 11.3, 19.7], [-6.92, 8.16, 20.43], [1.89, 4.22, 20.43], [-5.3, 13.56, 22.0], [0.36, 1.86, 22.03], [-7.59, 8.82, 22.54], [2.6, 4.88, 22.5], [-4.97, 10.57, 22.89], [-5.04, 14.46, 22.82], [-6.19, 10.67, 23.17], [1.15, 6.77, 22.85], [0.85, 3.58, 23.26], [4.1, 7.22, 23.37], [-8.47, 9.45, 25.14], [2.97, 4.91, 24.91], [-0.18, 3.94, 25.27], [4.89, 7.95, 25.36], [2.57, 5.75, 25.74], [-7.92, 10.07, 26.07], [1.36, 5.99, 25.9], [-6.73, 9.77, 26.46], [3.44, 6.34, 26.46], [1.52, 3.12, 26.69], [-3.19, 5.63, 7.08], [-1.87, 1.68, 7.09], [-0.02, 0.47, 7.89], [0.0, 4.42, 7.89], [-2.53, 2.46, 7.79], [-2.53, 6.4, 7.79], [1.25, 10.32, 7.75], [-1.27, 6.38, 7.75], [-1.95, 3.28, 8.55], [-3.1, 7.22, 8.56], [-0.65, 0.91, 10.1], [-4.39, 4.84, 10.1], [-2.51, 3.64, 10.82], [-2.53, 7.58, 10.82], [0.0, 5.63, 10.83], [-0.01, 1.69, 10.83], [-1.25, 5.62, 10.81], [1.24, 9.56, 10.81], [-4.43, 6.42, 11.58], [-0.61, 2.49, 11.58], [-3.15, 4.06, 13.07], [3.15, 8.0, 13.07], [-0.0, 6.83, 13.81], [-0.0, 2.89, 13.81], [2.52, 8.8, 13.81], [-2.52, 4.86, 13.81], [1.26, 8.8, 13.81], [-1.26, 4.86, 13.81], [-1.89, 1.73, 14.55], [-3.15, 5.67, 14.55], [-0.63, 7.28, 16.02], [0.63, 11.22, 16.02], [-2.52, 2.17, 16.75], [-2.52, 6.11, 16.75], [-0.0, 4.14, 16.75], [-0.0, 0.2, 16.75], [-1.26, 4.14, 16.75], [1.26, 8.08, 16.75], [-4.41, 4.94, 17.49], [-0.63, 1.0, 17.49], [-3.15, 2.61, 18.96], [-1.89, 6.55, 18.96], [-0.0, 5.39, 19.7], [-0.0, 1.45, 19.7], [-2.52, 7.36, 19.7], [-2.52, 3.42, 19.7], [-3.78, 7.36, 19.7], [-1.26, 3.42, 19.7], [3.15, 8.16, 20.43], [-3.15, 4.22, 20.43], [-0.59, 5.82, 21.96], [0.44, 9.74, 22.01], [2.54, 8.79, 22.5], [-2.62, 4.83, 22.58], [0.01, 2.77, 22.8], [-0.09, 6.64, 22.74], [-1.2, 2.88, 23.15], [-3.94, 6.74, 23.27], [-4.24, 3.38, 23.5], [-0.84, 7.35, 23.47], [2.32, 8.8, 24.84], [-2.21, 5.01, 25.34], [-0.03, 11.76, 25.53], [0.08, 7.97, 25.41], [-2.62, 5.81, 26.21], [2.43, 9.46, 25.88], [-3.85, 5.72, 26.61], [-1.46, 1.84, 26.41], [-1.86, 6.72, 26.68], [1.39, 9.81, 26.56], [-3.26, 10.75, 40.66], [-2.54, 13.56, 40.92], [-2.54, 13.56, 37.87], [-3.26, 10.75, 37.85], [-3.26, 10.74, 34.92], [-2.54, 13.56, 34.92], [-2.53, 13.56, 32.04], [-4.7, 5.12, 32.0], [-3.23, 10.76, 29.12], [-2.55, 13.55, 29.14], [-5.42, 14.12, 40.66], [0.34, 1.18, 40.92], [0.34, 1.18, 37.87], [-5.42, 14.13, 37.85], [-5.42, 14.12, 34.92], [0.34, 1.17, 34.92], [0.34, 1.17, 32.0], [-6.87, 8.5, 31.87], [-5.46, 14.12, 28.96], [0.33, 1.13, 29.02], [-6.86, 8.49, 40.66], [-6.14, 11.31, 40.92], [-6.13, 11.31, 37.87], [-6.86, 8.5, 37.85], [-6.86, 8.49, 34.92], [-6.14, 11.31, 34.92], [-6.14, 11.32, 32.02], [-3.26, 10.75, 31.99], [-6.88, 8.48, 28.84], [-6.09, 11.34, 29.07], [2.49, 9.62, 40.66], [-1.82, 4.55, 40.92], [-1.82, 4.56, 37.87], [2.49, 9.62, 37.85], [2.49, 9.62, 34.92], [-1.82, 4.55, 34.92], [-1.82, 4.55, 32.0], [1.06, 3.98, 31.97], [2.48, 9.64, 28.93], [-1.78, 4.5, 29.02], [1.06, 3.99, 40.66], [1.77, 6.81, 40.92], [1.78, 6.81, 37.87], [1.06, 3.99, 37.85], [1.06, 3.99, 34.92], [1.78, 6.8, 34.92], [1.76, 6.8, 32.01], [-5.43, 14.13, 31.9], [1.09, 3.97, 29.1], [1.71, 6.81, 29.08], [-4.7, 5.12, 40.66], [-3.98, 7.93, 40.92], [-3.98, 7.93, 37.87], [-4.7, 5.12, 37.85], [-4.7, 5.11, 34.92], [-3.98, 7.93, 34.92], [-3.98, 7.93, 32.01], [-1.11, 7.37, 31.99], [-4.65, 5.16, 29.16], [-4.05, 7.99, 29.02], [-1.1, 7.37, 40.66], [-0.38, 10.18, 40.92], [-0.38, 10.18, 37.87], [-1.1, 7.37, 37.85], [-1.1, 7.37, 34.92], [-0.38, 10.18, 34.92], [-0.38, 10.18, 32.01], [2.5, 9.61, 31.91], [-1.18, 7.33, 29.12], [-0.4, 10.2, 29.04]], "relaxed_positions_A": [[-3.19, 13.51, 7.08], [-1.87, 9.56, 7.09], [-0.02, 8.35, 7.89], [-5.03, 4.42, 7.89], [-2.53, 10.34, 7.79], [-7.56, 6.4, 7.79], [-3.78, 10.32, 7.75], [-6.3, 6.38, 7.75], [-1.95, 11.16, 8.55], [-8.13, 7.22, 8.56], [-0.65, 8.79, 10.1], [-4.39, 12.72, 10.1], [-2.51, 11.52, 10.82], [-7.56, 7.58, 10.82], [-5.03, 5.63, 10.83], [-0.01, 9.57, 10.83], [-6.28, 5.62, 10.81], [-3.79, 9.56, 10.81], [-4.43, 14.3, 11.58], [-0.61, 10.37, 11.58], [-3.15, 11.94, 13.07], [-1.89, 8.0, 13.07], [-5.03, 6.83, 13.81], [0.0, 10.77, 13.81], [-2.52, 8.8, 13.81], [-2.52, 12.74, 13.81], [-3.78, 8.8, 13.81], [-1.26, 12.74, 13.81], [-1.89, 9.61, 14.55], [-3.15, 13.55, 14.55], [-5.66, 7.28, 16.02], [-4.41, 11.22, 16.02], [-2.52, 10.05, 16.75], [-7.55, 6.11, 16.75], [-5.03, 4.14, 16.75], [0.0, 8.08, 16.75], [-1.26, 12.02, 16.75], [-3.78, 8.08, 16.75], [-4.41, 12.82, 17.49], [-0.63, 8.88, 17.49], [-3.15, 10.49, 18.96], [-6.92, 6.55, 18.96], [-5.03, 5.39, 19.7], [0.0, 9.33, 19.7], [-7.55, 7.36, 19.7], [-2.52, 11.3, 19.7], [-8.81, 7.36, 19.7], [-1.26, 11.3, 19.7], [-1.89, 8.16, 20.43], [-3.15, 12.1, 20.43], [-5.68, 5.89, 22.02], [-4.54, 9.76, 21.97], [-2.56, 8.62, 22.7], [-2.58, 12.44, 22.81], [0.01, 10.6, 22.63], [-5.21, 6.69, 22.85], [-1.25, 10.59, 22.59], [-3.76, 14.43, 22.85], [-4.32, 10.99, 23.74], [-5.93, 7.48, 23.49], [-4.07, 8.86, 25.89], [-1.97, 13.09, 25.09], [-6.11, 10.02, 25.54], [-4.38, 6.39, 25.62], [-7.39, 5.93, 26.02], [-2.94, 9.4, 25.89], [-3.56, 13.8, 26.41], [-2.13, 9.22, 24.96], [-6.57, 6.71, 26.57], [-2.59, 10.16, 26.86], [1.85, 5.63, 7.08], [-6.9, 9.56, 7.09], [-5.05, 8.35, 7.89], [-5.03, 12.3, 7.89], [-7.56, 10.34, 7.79], [2.51, 6.4, 7.79], [1.25, 2.44, 7.75], [3.76, 6.38, 7.75], [-6.99, 11.16, 8.55], [1.94, 7.22, 8.56], [-5.69, 8.79, 10.1], [0.64, 4.84, 10.1], [-7.55, 11.52, 10.82], [2.51, 7.58, 10.82], [-5.03, 13.51, 10.83], [-5.04, 9.57, 10.83], [-6.28, 13.5, 10.81], [-8.83, 9.56, 10.81], [0.61, 6.42, 11.58], [-5.65, 10.37, 11.58], [1.89, 4.06, 13.07], [-6.92, 8.0, 13.07], [-5.03, 14.71, 13.81], [-5.03, 10.77, 13.81], [-7.55, 8.8, 13.81], [2.52, 4.86, 13.81], [-8.81, 8.8, 13.81], [-6.29, 12.74, 13.81], [-6.92, 9.61, 14.55], [1.89, 5.67, 14.55], [4.41, 7.28, 16.02], [0.63, 3.34, 16.02], [-7.55, 10.05, 16.75], [2.52, 6.11, 16.75], [-5.03, 12.02, 16.75], [-5.03, 8.08, 16.75], [-6.29, 12.02, 16.75], [-8.81, 8.08, 16.75], [0.63, 4.94, 17.49], [-5.66, 8.88, 17.49], [-8.18, 10.49, 18.96], [3.15, 6.55, 18.96], [-5.03, 13.27, 19.7], [-5.03, 9.33, 19.7], [2.52, 7.36, 19.7], [-7.55, 11.3, 19.7], [1.26, 7.36, 19.7], [-6.29, 11.3, 19.7], [-6.92, 8.16, 20.43], [1.89, 4.22, 20.43], [-5.38, 13.27, 21.97], [0.5, 2.09, 21.92], [-7.8, 8.67, 22.7], [2.56, 4.63, 22.63], [-5.04, 10.41, 22.91], [-4.98, 14.3, 22.56], [-6.3, 10.45, 23.05], [1.24, 6.58, 22.59], [0.52, 3.74, 23.33], [4.29, 7.31, 22.89], [-8.5, 9.76, 25.01], [3.04, 5.41, 24.84], [-1.39, 3.38, 25.2], [4.56, 7.21, 25.14], [2.68, 4.86, 25.89], [-9.48, 9.24, 25.57], [1.46, 4.84, 26.23], [-7.21, 9.42, 27.37], [3.51, 4.26, 26.68], [0.06, 2.1, 26.55], [-3.19, 5.63, 7.08], [-1.87, 1.68, 7.09], [-0.02, 0.47, 7.89], [0.0, 4.42, 7.89], [-2.53, 2.46, 7.79], [-2.53, 6.4, 7.79], [1.25, 10.32, 7.75], [-1.27, 6.38, 7.75], [-1.95, 3.28, 8.55], [-3.1, 7.22, 8.56], [-0.65, 0.91, 10.1], [-4.39, 4.84, 10.1], [-2.51, 3.64, 10.82], [-2.53, 7.58, 10.82], [0.0, 5.63, 10.83], [-0.01, 1.69, 10.83], [-1.25, 5.62, 10.81], [1.24, 9.56, 10.81], [-4.43, 6.42, 11.58], [-0.61, 2.49, 11.58], [-3.15, 4.06, 13.07], [3.15, 8.0, 13.07], [0.0, 6.83, 13.81], [0.0, 2.89, 13.81], [2.52, 8.8, 13.81], [-2.52, 4.86, 13.81], [1.26, 8.8, 13.81], [-1.26, 4.86, 13.81], [-1.89, 1.73, 14.55], [-3.15, 5.67, 14.55], [-0.63, 7.28, 16.02], [0.63, 11.22, 16.02], [-2.52, 2.17, 16.75], [-2.52, 6.11, 16.75], [0.0, 4.14, 16.75], [0.0, 0.2, 16.75], [-1.26, 4.14, 16.75], [1.26, 8.08, 16.75], [-4.41, 4.94, 17.49], [-0.63, 1.0, 17.49], [-3.15, 2.61, 18.96], [-1.89, 6.55, 18.96], [0.0, 5.39, 19.7], [0.0, 1.45, 19.7], [-2.52, 7.36, 19.7], [-2.52, 3.42, 19.7], [-3.78, 7.36, 19.7], [-1.26, 3.42, 19.7], [3.15, 8.16, 20.43], [-3.15, 4.22, 20.43], [-0.71, 5.95, 21.85], [0.66, 9.88, 21.84], [2.49, 8.69, 22.56], [-2.63, 4.83, 22.65], [-0.1, 2.9, 22.65], [-0.01, 6.71, 22.56], [-1.36, 2.85, 22.73], [-3.96, 6.68, 23.08], [-4.44, 3.43, 23.48], [-0.54, 7.6, 23.25], [2.69, 8.68, 24.76], [-1.57, 5.64, 24.94], [-0.17, 10.64, 25.76], [0.92, 7.0, 25.19], [-1.96, 6.34, 25.9], [2.22, 9.48, 25.71], [-4.25, 4.48, 26.78], [-1.08, -0.77, 27.19], [-1.03, 6.61, 26.74], [1.22, 8.88, 26.47], [-2.85, 10.14, 40.65], [-2.13, 12.95, 40.91], [-2.13, 12.96, 37.86], [-2.85, 10.14, 37.84], [-2.85, 10.14, 34.92], [-2.13, 12.95, 34.92], [-2.13, 12.93, 32.06], [-4.28, 4.5, 32.03], [-2.82, 10.17, 29.28], [-2.15, 12.95, 29.23], [-5.01, 13.52, 40.65], [0.74, 0.57, 40.91], [0.75, 0.57, 37.86], [-5.01, 13.52, 37.84], [-5.01, 13.51, 34.92], [0.75, 0.57, 34.92], [0.73, 0.57, 32.09], [-6.44, 7.9, 31.97], [-5.11, 13.65, 28.49], [0.75, 0.54, 29.38], [-6.45, 7.89, 40.65], [-5.73, 10.7, 40.91], [-5.72, 10.7, 37.86], [-6.45, 7.89, 37.84], [-6.45, 7.88, 34.92], [-5.73, 10.7, 34.92], [-5.69, 10.71, 32.08], [-2.84, 10.14, 32.08], [-6.53, 7.98, 28.78], [-5.55, 10.85, 29.34], [2.9, 9.01, 40.65], [-1.41, 3.95, 40.91], [-1.41, 3.95, 37.86], [2.9, 9.02, 37.84], [2.9, 9.01, 34.92], [-1.41, 3.94, 34.92], [-1.41, 3.94, 31.99], [1.47, 3.37, 32.04], [3.06, 8.92, 27.94], [-1.33, 3.89, 29.1], [1.46, 3.38, 40.65], [2.18, 6.2, 40.91], [2.19, 6.2, 37.86], [1.46, 3.39, 37.84], [1.46, 3.38, 34.92], [2.18, 6.2, 34.92], [2.16, 6.2, 32.03], [-5.01, 13.53, 32.01], [1.64, 3.15, 28.16], [2.04, 6.01, 29.28], [-4.29, 4.51, 40.65], [-3.57, 7.33, 40.91], [-3.57, 7.33, 37.86], [-4.29, 4.51, 37.84], [-4.29, 4.51, 34.92], [-3.57, 7.32, 34.92], [-3.54, 7.35, 32.03], [-0.7, 6.73, 32.0], [-4.24, 4.47, 28.8], [-3.6, 7.36, 29.13], [-0.69, 6.76, 40.65], [0.03, 9.58, 40.91], [0.03, 9.58, 37.86], [-0.69, 6.77, 37.84], [-0.69, 6.76, 34.92], [0.03, 9.57, 34.92], [0.0, 9.54, 32.05], [2.9, 9.0, 32.04], [-0.67, 6.74, 29.11], [0.01, 9.55, 29.22]], "largest_force_eV_per_A": 0.323}, "notes_on_the_results": {"known_limit": "Against measurements of liquid metals on crystals with a gap, this method's works of separation did worse than predicting no change. They are those of ideal, clean faces, and can be many times the measured ones, above all on diamond, SiC and nitrides. Our DFT code often warns that a k-mesh, which is shifted off Γ, lacks the crystal's symmetry. For 107 bulk crystals with that warning, the HSE06 gaps were within 0.1 eV of VASP's. Its effect on the slabs is untested. ", "warnings": ["The Fermi level has reached r²SCAN's own conduction band, whose carriers hold it back, so the barriers are less sure. The edges are read just behind the relaxed atoms.", "The joined cell has rearranged, moving an atom of O in NaNO₃ by 3.2 Å and an atom of Nd in NdS by 1.3 Å, and another search could end elsewhere.", "The crystals have begun to react or mix, and the values include that. These atoms have lost at least half of their shortest bonds to their own crystal, and are bonded to the other: 3 O of NaNO₃ (from N to Nd).", "Relaxation hadn't settled in the joined cell (0.32 eV/Å)."]}, "run_times": ["structure search with the learned potential PET-MAD and D3 (280 atoms): 1,330 s on 16 vCPUs (AMD EPYC).", "r²SCAN+rVV10 potentials and edges of a bulk crystal in our DFT code (10 atoms): 6 s on 16 vCPUs (AMD EPYC).", "HSE06 band edges of a bulk crystal in our DFT code (10 atoms): 7 s on 16 vCPUs (AMD EPYC).", "r²SCAN+rVV10 relaxation of a slab in our DFT code, 5 runs (70 to 280 atoms): 107 to 3,319 s each on 16 vCPUs (AMD EPYC).", "r²SCAN+rVV10 single point of a slab in our DFT code (280 atoms): 847 s on 60 vCPUs (Intel Xeon).", "r²SCAN+rVV10 single point of a slab in our DFT code, 2 runs (70 to 210 atoms): 73 to 251 s each on 16 vCPUs (AMD EPYC)."]}